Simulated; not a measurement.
{"material": "P6₃/mmc Hf(10-10) on P2/c ZnWO₄(010)", "family": "metals on semiconductors and insulators", "design": {"substrate": "ZnWO4", "film": "Hf", "fit": 1}, "method": "One abrupt interface between two stoichiometric slabs in vacuum, at 0 K, with the film strained to the substrate. Indices are on the axes of each space group's standard setting. Each crystal was relaxed beforehand in r²SCAN+rVV10 in VASP. The learned potential PET-MAD ranked its faces and endings, and with D3 chose the arrangement, and but for magnetic metals and some other magnets set the film's thinning and inner displacements and each slab's far face, which DFT holds as they are. r²SCAN+rVV10 in our DFT code (PAW, 480 eV, dipole correction) relaxed up to 6 Å on each side of the interface, and the same atoms of each slab alone, for up to three pairs of endings. The values are those of the pair with the highest work of separation less the cost of its two cuts, which is the potential's less what the bare slabs gain in DFT. Band edges are those of the unstrained bulk crystals in HSE06, plus any spin–orbit shift from r²SCAN in VASP, lined up by the atoms' potentials in each slab's middle, and followed to the interface along any field there.", "check_against_measurements": {"summary": "The barriers were compared with published measurements on 249 pairs, whatever face was measured and with a pair's two barriers related by its measured gap, and were 0.45 eV off for electrons and 0.53 for holes (root mean square), with the largest misses on wide gaps. Their differences between two substrates under one metal beat predicting none, though for electrons only narrowly without the gaps of over 5 eV, but those between two metals on one substrate didn't: they were 0.44 eV off against 0.38, though 70% of those measured at 0.2 eV or more had the right sign. The works were compared with those of 62 pairs, mostly from liquid drops on ceramics or glass and then raised by 28% (the median by which the solid metals' calculated surface energies exceed their liquids' measured surface tensions), and were 0.76 J/m² too high on average, most of all on nitrides, SiC and diamond, and their differences were worse than predicting none (1.04 against 0.54 J/m²). The dipole is unchecked. Where two metals' barriers were calculated to differ by 0.65 eV or more, the measured difference was typically a third of that, so a ranking of metals is the calculation's, and may not hold in real contacts. The 25 electron barriers that were calculated at 0.6 eV or less, with 1.5 eV or more for holes, were 0.5 eV too low on average. About a fifth of the library was added after this comparison: most of its magnets, ordered alloys and semimetals, every crystal of over 24 atoms, and those with Pr, Nd or a noble gas. Eleven electron barriers with those metals, seven of them Cr's, were then 0.77 eV off, or 0.43 without Cr on BN, which was 2.2 eV too low. Three more were stopped unfinished.", "properties": {"electron barrier": {"bar": "missed, with an error in a change of substrate of 0.63 eV, against a bar of 0.40 and 1.31 for predicting no change", "least_change_taken_as_resolved": "0.65 eV"}, "hole barrier": {"bar": "missed, with an error in a change of substrate of 0.80 eV, against a bar of 0.40 and 1.71 for predicting no change", "least_change_taken_as_resolved": "0.8 eV"}}, "failed": {"a barrier's change between two metals on one substrate": "an error of 0.44 eV, against a bar of 0.40 and 0.38 for predicting no change", "work of separation": "an error in a change of 1.04 J/m², against a bar of 0.45 and 0.54 for predicting no change"}}, "known_limit": "Against measurements of liquid metals on crystals with a gap, this method's works of separation did worse than predicting no change. They are those of ideal, clean faces, and can be many times the measured ones, above all on diamond, SiC and nitrides.", "warnings": ["Nothing tests how far the two crystals would react in time, or whether this interface could be grown. Other faces, endings or oxygen contents can give very different values."], "caution": "Some of these results are doubtful; see the notes after them.", "substrate": {"formula": "ZnWO4", "space_group": "P2/c", "lattice_lengths_A": [4.661, 5.689, 4.908], "face": "(010)", "cells_in_the_ending": 1, "outer_planes_before_relaxing": "O₂, Zn at 0.3 Å, W at 1.1 Å, O₂ at 1.6 Å", "on_the_relaxed_bare_face": "each element's outermost atom lies at a depth of 0.0 Å for O, 0.5 Å for Zn and 1.1 Å for W", "hse06_gap_eV": 4.35, "r2scan_rvv10_gap_without_spin_orbit_coupling_eV": 3.26, "spin_orbit_coupling_included": true, "bare_ionisation_energy_eV": 8.18, "bare_electron_affinity_eV": 3.83}, "film": {"formula": "Hf", "space_group": "P6_3/mmc", "lattice_lengths_A": [3.183, 3.183, 5.022], "face": "(10-10)", "cells_in_the_ending": 1, "outer_planes_before_relaxing": "Hf, Hf at 0.9 Å, Hf at 2.8 Å", "note": "The lattice lengths are the unstrained crystal's, and the bare levels the strained film's.", "bare_work_function_eV": 3.8}, "fit": "3 cells of Hf(10-10) on 2 of ZnWO₄(010), with [0001] along [001], in 45.8 Å² and 126 atoms; the film is strained by −1.9% and −2.7% in the plane and +2.0% along its normal", "values": {"electron_barrier_eV": 0.21, "hole_barrier_eV": 4.14, "work_of_separation_J_per_m2": 2.56, "shortest_distance_across_A": 2.05, "interface_dipole_eV": -0.24}, "standard_errors": {"electron_barrier_eV": 0.2, "hole_barrier_eV": 0.2, "interface_dipole_eV": 0.2}, "definitions": {"electron_barrier_eV": "The substrate's conduction edge less the Fermi level.", "hole_barrier_eV": "The Fermi level less the substrate's valence edge.", "work_of_separation_J_per_m2": "The energy to part the interface into two relaxed slabs, with the film still strained.", "shortest_distance_across_A": "The shortest distance between an atom of the substrate and one of the film.", "interface_dipole_eV": "How far joining raises the film's levels against the substrate's, from where a common vacuum level puts them.", "standard_errors": "Rough allowances for tied endings, a field in a slab, charge in r²SCAN's bands or a semimetal's gap on the k-mesh. They aren't statistical, and leave out the method's own error."}, "search": ["the learned potential PET-MAD, with D3's dispersion, relaxed 32 placings, and has a work of separation of 2.62 J/m² for this one", "ZnWO₄ ends, before relaxing and in one cell of its face, in O₂, Zn at 0.3 Å, W at 1.1 Å, O₂ at 1.6 Å", "Hf ends, before relaxing and in one cell of its face, in Hf, Hf at 0.9 Å, Hf at 2.8 Å"], "other_endings": [], "bonding": "shortest distance across 2.05 Å (Hf–O, the film's atom first); contacts within 1.17 times their covalent radii and 0.7 Å of both atoms' shortest: Hf–O 13.1 per nm² at 2.05–2.26 Å, Hf–Zn 4.4 per nm² at 3.19–3.20 Å", "structure": {"cell_A": [[0.041, 4.908, 0.0], [-9.322, 0.0, 0.0], [0.0, 0.0, 50.4]], "symbols": "O O Zn W O O O O W Zn O O O O Zn W O O O O W Zn O O O O Zn W O O O O W Zn O O O O Zn W O O O O W Zn O O O O Zn W O O O O W Zn O O O O Zn W O O O O W Zn O O O O Zn W O O O O W Zn O O O O Zn W O O O O W Zn O O Hf Hf Hf Hf Hf Hf Hf Hf Hf Hf Hf Hf Hf Hf Hf Hf Hf Hf Hf Hf Hf Hf Hf Hf Hf Hf Hf Hf Hf Hf", "substrate_atoms": 96, "positions_from_the_learned_potential_A": [[-3.43, 4.59, 7.5], [-1.18, 2.78, 7.5], [-4.66, 1.24, 8.03], [-2.31, 3.69, 8.54], [-3.35, 2.19, 9.07], [-1.3, 0.28, 9.07], [-1.3, 2.75, 10.25], [-3.31, 4.62, 10.25], [-2.32, 1.23, 10.72], [0.03, 3.68, 11.46], [-1.13, 0.47, 11.82], [-3.51, 1.98, 11.81], [-3.49, 4.43, 13.19], [-1.11, 2.93, 13.19], [-4.65, 1.23, 13.51], [-2.3, 3.68, 14.3], [-3.33, 2.14, 14.74], [-1.31, 0.32, 14.74], [-1.29, 2.77, 15.94], [-3.31, 4.59, 15.94], [-2.32, 1.23, 16.38], [0.03, 3.68, 17.17], [-1.13, 0.48, 17.49], [-3.51, 1.98, 17.49], [-3.49, 4.43, 18.88], [-1.11, 2.93, 18.88], [-4.65, 1.23, 19.2], [-2.3, 3.68, 19.99], [-3.33, 2.14, 20.43], [-1.31, 0.32, 20.43], [-1.29, 2.77, 21.63], [-3.31, 4.59, 21.63], [-2.32, 1.23, 22.07], [0.03, 3.68, 22.86], [-1.13, 0.48, 23.18], [-3.51, 1.98, 23.18], [-3.45, 4.44, 24.72], [-1.14, 2.93, 24.72], [-4.58, 1.25, 24.78], [-2.3, 3.68, 25.84], [-3.34, 2.12, 26.26], [-1.29, 0.33, 26.26], [-1.29, 2.82, 27.55], [-3.3, 4.54, 27.55], [-2.31, 1.23, 27.78], [-9.16, 3.7, 28.73], [-1.04, 0.6, 29.14], [-3.59, 1.85, 29.13], [-8.09, 4.59, 7.5], [-5.84, 2.78, 7.5], [0.0, 1.24, 8.03], [-6.97, 3.69, 8.54], [-8.01, 2.19, 9.07], [-5.96, 0.28, 9.07], [-5.96, 2.75, 10.25], [-7.97, 4.62, 10.25], [-6.98, 1.23, 10.72], [-4.63, 3.68, 11.46], [-5.79, 0.47, 11.82], [-8.18, 1.98, 11.81], [-8.15, 4.43, 13.19], [-5.77, 2.93, 13.19], [0.01, 1.23, 13.51], [-6.96, 3.68, 14.3], [-7.99, 2.14, 14.74], [-5.97, 0.32, 14.74], [-5.95, 2.77, 15.94], [-7.97, 4.59, 15.94], [-6.98, 1.23, 16.38], [-4.63, 3.68, 17.17], [-5.79, 0.48, 17.49], [-8.17, 1.98, 17.49], [-8.15, 4.43, 18.88], [-5.77, 2.93, 18.88], [0.01, 1.23, 19.2], [-6.96, 3.68, 19.99], [-7.99, 2.14, 20.43], [-5.97, 0.32, 20.43], [-5.95, 2.77, 21.63], [-7.97, 4.59, 21.63], [-6.98, 1.23, 22.07], [-4.63, 3.68, 22.86], [-5.79, 0.48, 23.18], [-8.17, 1.98, 23.18], [-8.17, 4.44, 24.55], [-5.74, 2.93, 24.56], [-0.05, 1.21, 24.78], [-6.96, 3.68, 25.62], [-8.01, 2.11, 25.99], [-5.94, 0.34, 26.0], [-5.94, 2.83, 27.28], [-7.97, 4.53, 27.27], [-6.97, 1.23, 27.44], [-4.75, 3.68, 28.74], [-5.85, 0.55, 28.73], [-8.13, 1.91, 28.69], [-6.94, 3.72, 42.9], [-5.41, 1.26, 41.91], [-5.38, 3.71, 40.17], [-3.85, 1.26, 39.1], [-6.93, 3.71, 37.33], [-5.4, 1.25, 36.31], [-5.4, 3.72, 34.53], [-3.86, 1.32, 33.45], [-6.93, 3.71, 31.66], [-5.27, 1.27, 30.54], [-0.73, 3.72, 42.9], [-8.51, 1.26, 41.91], [-8.49, 3.71, 40.17], [-6.95, 1.26, 39.1], [-0.72, 3.71, 37.33], [-8.5, 1.25, 36.31], [-8.46, 3.7, 34.53], [-6.96, 1.26, 33.31], [-0.71, 3.61, 31.82], [-8.64, 1.25, 30.54], [-3.83, 3.72, 42.9], [-2.3, 1.26, 41.91], [-2.28, 3.71, 40.17], [-0.74, 1.26, 39.1], [-3.82, 3.71, 37.33], [-2.29, 1.25, 36.31], [-2.27, 3.71, 34.56], [-0.73, 1.2, 33.44], [-3.83, 3.82, 31.85], [-2.3, 1.27, 30.72]], "relaxed_positions_A": [[-3.43, 4.59, 7.5], [-1.18, 2.78, 7.5], [-4.66, 1.24, 8.03], [-2.31, 3.69, 8.54], [-3.35, 2.19, 9.07], [-1.3, 0.28, 9.07], [-1.3, 2.75, 10.25], [-3.31, 4.62, 10.25], [-2.32, 1.23, 10.72], [0.03, 3.68, 11.46], [-1.13, 0.47, 11.82], [-3.51, 1.98, 11.81], [-3.49, 4.43, 13.19], [-1.11, 2.93, 13.19], [-4.65, 1.23, 13.51], [-2.3, 3.68, 14.3], [-3.33, 2.14, 14.74], [-1.31, 0.32, 14.74], [-1.29, 2.77, 15.94], [-3.31, 4.59, 15.94], [-2.32, 1.23, 16.38], [0.03, 3.68, 17.17], [-1.13, 0.48, 17.49], [-3.51, 1.98, 17.49], [-3.49, 4.43, 18.88], [-1.11, 2.93, 18.88], [-4.65, 1.23, 19.2], [-2.3, 3.68, 19.99], [-3.33, 2.14, 20.43], [-1.31, 0.32, 20.43], [-1.29, 2.77, 21.63], [-3.31, 4.59, 21.63], [-2.32, 1.23, 22.07], [0.03, 3.68, 22.86], [-1.13, 0.48, 23.18], [-3.51, 1.98, 23.18], [-3.46, 4.44, 24.67], [-1.13, 2.92, 24.67], [-4.57, 1.26, 24.86], [-2.3, 3.68, 25.81], [-3.34, 2.14, 26.22], [-1.29, 0.31, 26.22], [-1.3, 2.82, 27.49], [-3.29, 4.54, 27.49], [-2.31, 1.23, 27.77], [-9.24, 3.69, 28.79], [-1.0, 0.66, 29.08], [-3.63, 1.79, 29.08], [-8.09, 4.59, 7.5], [-5.84, 2.78, 7.5], [0.0, 1.24, 8.03], [-6.97, 3.69, 8.54], [-8.01, 2.19, 9.07], [-5.96, 0.28, 9.07], [-5.96, 2.75, 10.25], [-7.97, 4.62, 10.25], [-6.98, 1.23, 10.72], [-4.63, 3.68, 11.46], [-5.79, 0.47, 11.82], [-8.18, 1.98, 11.81], [-8.15, 4.43, 13.19], [-5.77, 2.93, 13.19], [0.01, 1.23, 13.51], [-6.96, 3.68, 14.3], [-7.99, 2.14, 14.74], [-5.97, 0.32, 14.74], [-5.95, 2.77, 15.94], [-7.97, 4.59, 15.94], [-6.98, 1.23, 16.38], [-4.63, 3.68, 17.17], [-5.79, 0.48, 17.49], [-8.17, 1.98, 17.49], [-8.15, 4.43, 18.88], [-5.77, 2.93, 18.88], [0.01, 1.23, 19.2], [-6.96, 3.68, 19.99], [-7.99, 2.14, 20.43], [-5.97, 0.32, 20.43], [-5.95, 2.77, 21.63], [-7.97, 4.59, 21.63], [-6.98, 1.23, 22.07], [-4.63, 3.68, 22.86], [-5.79, 0.48, 23.18], [-8.17, 1.98, 23.18], [-8.16, 4.44, 24.54], [-5.75, 2.92, 24.54], [-0.06, 1.2, 24.86], [-6.96, 3.68, 25.63], [-8.01, 2.13, 26.0], [-5.94, 0.33, 26.0], [-5.93, 2.82, 27.26], [-7.97, 4.54, 27.26], [-6.97, 1.23, 27.49], [-4.67, 3.68, 28.79], [-5.85, 0.53, 28.74], [-8.11, 1.93, 28.73], [-6.96, 3.7, 42.9], [-5.42, 1.24, 41.9], [-5.4, 3.69, 40.17], [-3.86, 1.24, 39.09], [-6.95, 3.69, 37.33], [-5.41, 1.24, 36.3], [-5.42, 3.7, 34.52], [-3.86, 1.28, 33.46], [-6.95, 3.69, 31.76], [-5.26, 1.29, 30.55], [-0.74, 3.7, 42.9], [-8.53, 1.24, 41.9], [-8.51, 3.69, 40.17], [-6.97, 1.24, 39.09], [-0.73, 3.69, 37.33], [-8.52, 1.24, 36.3], [-8.47, 3.68, 34.52], [-6.97, 1.24, 33.27], [-0.74, 3.62, 31.87], [-8.68, 1.18, 30.55], [-3.85, 3.7, 42.9], [-2.32, 1.24, 41.9], [-2.29, 3.69, 40.17], [-0.76, 1.24, 39.09], [-3.84, 3.69, 37.33], [-2.31, 1.24, 36.3], [-2.29, 3.69, 34.56], [-0.76, 1.19, 33.46], [-3.83, 3.76, 31.88], [-2.31, 1.24, 30.67]], "largest_force_eV_per_A": 0.071}, "notes_on_the_results": {"warnings": ["The Fermi level has reached r²SCAN's own conduction band, whose carriers hold it back, so the barriers are less sure. The edges are read just behind the relaxed atoms."]}, "run_times": ["structure search with the learned potential PET-MAD and D3 (126 atoms): 282 s on 16 vCPUs (AMD EPYC).", "r²SCAN+rVV10 potentials and edges of a bulk crystal in our DFT code (12 atoms): 11 s on 16 vCPUs (Intel Xeon).", "HSE06 band edges of a bulk crystal in our DFT code (12 atoms): 9 s on 16 vCPUs (AMD EPYC).", "r²SCAN+rVV10 relaxation of a slab in our DFT code, 3 runs (30 to 126 atoms): 34 to 683 s each on 16 vCPUs (AMD EPYC, Intel Xeon).", "r²SCAN+rVV10 single point of a slab in our DFT code, 3 runs (30 to 126 atoms): 60 to 572 s each on 16 vCPUs (AMD EPYC, Intel Xeon)."]}